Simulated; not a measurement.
{"material": "P4/mbm YB₄(100) on P6₃/mmc Sc₂O₂S(0001)", "family": "metals on semiconductors and insulators", "design": {"substrate": "Sc2O2S", "film": "YB4", "fit": 1}, "method": "One abrupt interface between two stoichiometric slabs in vacuum, at 0 K, with the film strained to the substrate. Indices are on the axes of each space group's standard setting. Each crystal was relaxed beforehand in r²SCAN+rVV10 in VASP. The learned potential PET-MAD ranked its faces and endings, and with D3 chose the arrangement, and but for magnetic metals and some other magnets set the film's thinning and inner displacements and each slab's far face, which DFT holds as they are. r²SCAN+rVV10 in our DFT code (PAW, 480 eV, dipole correction) relaxed up to 6 Å on each side of the interface, and the same atoms of each slab alone, for up to three pairs of endings. The values are those of the pair with the highest work of separation less the cost of its two cuts, which is the potential's less what the bare slabs gain in DFT. Band edges are those of the unstrained bulk crystals in HSE06, plus any spin–orbit shift from r²SCAN in VASP, lined up by the atoms' potentials in each slab's middle, and followed to the interface along any field there.", "check_against_measurements": {"summary": "The barriers were compared with published measurements on 249 pairs, whatever face was measured and with a pair's two barriers related by its measured gap, and were 0.45 eV off for electrons and 0.53 for holes (root mean square), with the largest misses on wide gaps. Their differences between two substrates under one metal beat predicting none, though for electrons only narrowly without the gaps of over 5 eV, but those between two metals on one substrate didn't: they were 0.44 eV off against 0.38, though 70% of those measured at 0.2 eV or more had the right sign. The works were compared with those of 62 pairs, mostly from liquid drops on ceramics or glass and then raised by 28% (the median by which the solid metals' calculated surface energies exceed their liquids' measured surface tensions), and were 0.76 J/m² too high on average, most of all on nitrides, SiC and diamond, and their differences were worse than predicting none (1.04 against 0.54 J/m²). The dipole is unchecked. Where two metals' barriers were calculated to differ by 0.65 eV or more, the measured difference was typically a third of that, so a ranking of metals is the calculation's, and may not hold in real contacts. The 25 electron barriers that were calculated at 0.6 eV or less, with 1.5 eV or more for holes, were 0.5 eV too low on average. About a fifth of the library was added after this comparison: most of its magnets, ordered alloys and semimetals, every crystal of over 24 atoms, and those with Pr, Nd or a noble gas. Eleven electron barriers with those metals, seven of them Cr's, were then 0.77 eV off, or 0.43 without Cr on BN, which was 2.2 eV too low. Three more were stopped unfinished.", "properties": {"electron barrier": {"bar": "missed, with an error in a change of substrate of 0.63 eV, against a bar of 0.40 and 1.31 for predicting no change", "least_change_taken_as_resolved": "0.65 eV"}, "hole barrier": {"bar": "missed, with an error in a change of substrate of 0.80 eV, against a bar of 0.40 and 1.71 for predicting no change", "least_change_taken_as_resolved": "0.8 eV"}}, "failed": {"a barrier's change between two metals on one substrate": "an error of 0.44 eV, against a bar of 0.40 and 0.38 for predicting no change", "work of separation": "an error in a change of 1.04 J/m², against a bar of 0.45 and 0.54 for predicting no change"}}, "known_limit": "Against measurements of liquid metals on crystals with a gap, this method's works of separation did worse than predicting no change. They are those of ideal, clean faces, and can be many times the measured ones, above all on diamond, SiC and nitrides.", "warnings": ["Nothing tests how far the two crystals would react in time, or whether this interface could be grown. Other faces, endings or oxygen contents can give very different values."], "substrate": {"formula": "Sc2O2S", "space_group": "P6_3/mmc", "lattice_lengths_A": [3.527, 3.527, 12.538], "face": "(0001)", "cells_in_the_ending": 1, "outer_planes_before_relaxing": "O, Sc at 0.5 Å, S at 2.3 Å", "on_the_relaxed_bare_face": "each element's outermost atom lies at a depth of 0.0 Å for O, 0.6 Å for Sc and 2.4 Å for S", "hse06_gap_eV": 3.24, "r2scan_rvv10_gap_without_spin_orbit_coupling_eV": 2.39, "spin_orbit_coupling_included": false, "bare_ionisation_energy_eV": 6.01, "bare_electron_affinity_eV": 2.77}, "film": {"formula": "YB4", "space_group": "P4/mbm", "lattice_lengths_A": [7.096, 7.096, 4.013], "face": "(100)", "cells_in_the_ending": 1, "outer_planes_before_relaxing": "YB, B at 0.7 Å, B₃ at 1.2 Å, B at 1.6 Å", "on_the_relaxed_bare_face": "each element's outermost atom lies at a depth of 0.0 Å for B and 0.0 Å for Y", "note": "The lattice lengths are the unstrained crystal's, and the bare levels the strained film's.", "bare_work_function_eV": 3.76}, "fit": "3 cells of YB₄(100) on 8 of Sc₂O₂S(0001), with [010] along [11-20], in 86.2 Å² and 240 atoms; the film is strained by +1.5% and −0.6% in the plane and −0.1% along its normal", "values": {"electron_barrier_eV": 0.89, "hole_barrier_eV": 2.35, "work_of_separation_J_per_m2": 0.96, "shortest_distance_across_A": 2.19, "interface_dipole_eV": 0.1}, "standard_errors": {}, "definitions": {"electron_barrier_eV": "The substrate's conduction edge less the Fermi level.", "hole_barrier_eV": "The Fermi level less the substrate's valence edge.", "work_of_separation_J_per_m2": "The energy to part the interface into two relaxed slabs, with the film still strained.", "shortest_distance_across_A": "The shortest distance between an atom of the substrate and one of the film.", "interface_dipole_eV": "How far joining raises the film's levels against the substrate's, from where a common vacuum level puts them."}, "search": ["the learned potential PET-MAD, with D3's dispersion, relaxed 32 placings, and has a work of separation of 1.18 J/m² for this one", "Sc₂O₂S ends, before relaxing and in one cell of its face, in O, Sc at 0.5 Å, S at 2.3 Å", "YB₄ ends, before relaxing and in one cell of its face, in YB, B at 0.7 Å, B₃ at 1.2 Å, B at 1.6 Å"], "other_endings": [], "bonding": "shortest distance across 2.19 Å (Y–O, the film's atom first); contacts within 1.17 times their covalent radii and 0.7 Å of both atoms' shortest: Y–O 5.8 per nm² at 2.19–2.55 Å, B–Sc 3.5 per nm² at 2.46–2.64 Å, Y–Sc 1.2 per nm² at 3.03 Å", "structure": {"cell_A": [[7.055, 0.0, 0.0], [0.0, 12.219, 0.0], [0.0, 0.0, 46.08]], "symbols": "O Sc S Sc O O Sc S Sc O O Sc S Sc O O Sc S Sc O O Sc S Sc O O Sc S Sc O O Sc S Sc O O Sc S Sc O O Sc S Sc O O Sc S Sc O O Sc S Sc O O Sc S Sc O O Sc S Sc O O Sc S Sc O O Sc S Sc O O Sc S Sc O O Sc S Sc O O Sc S Sc O O Sc S Sc O O Sc S Sc O O Sc S Sc O O Sc S Sc O O Sc S Sc O O Sc S Sc O Y B B B B B B B B Y Y B B B B B B B B Y Y B B B B B B B B Y Y B B B B B B B B Y Y B B B B B B B B Y Y B B B B B B B B Y Y B B B B B B B B Y Y B B B B B B B B Y Y B B B B B B B B Y Y B B B B B B B B Y Y B B B B B B B B Y Y B B B B B B B B Y", "substrate_atoms": 120, "positions_from_the_learned_potential_A": [[7.05, 2.04, 6.81], [1.76, 1.02, 7.38], [7.05, 12.22, 9.17], [1.76, 1.02, 10.96], [7.05, 2.04, 11.47], [1.76, 1.02, 13.1], [-0.0, 2.04, 13.62], [0.0, 0.0, 15.42], [-0.0, 2.04, 17.21], [1.76, 1.02, 17.73], [7.05, 2.01, 19.36], [1.76, 1.0, 19.85], [0.03, 12.17, 21.82], [1.87, 1.08, 23.42], [0.21, 2.14, 23.9], [3.52, 2.04, 6.81], [5.29, 1.02, 7.38], [3.52, 12.22, 9.17], [5.29, 1.02, 10.96], [3.52, 2.04, 11.47], [5.29, 1.02, 13.1], [3.53, 2.04, 13.62], [3.53, 0.0, 15.42], [3.53, 2.04, 17.21], [5.29, 1.02, 17.73], [3.53, 2.03, 19.35], [5.29, 1.01, 19.86], [3.53, 0.05, 21.64], [5.43, 1.26, 23.55], [3.48, 2.25, 24.12], [1.76, 5.09, 6.81], [3.52, 4.07, 7.38], [1.76, 3.05, 9.17], [3.52, 4.07, 10.96], [1.76, 5.09, 11.47], [3.53, 4.07, 13.1], [1.76, 5.09, 13.62], [1.76, 3.05, 15.42], [1.76, 5.09, 17.21], [3.53, 4.07, 17.73], [1.76, 5.12, 19.37], [3.53, 4.07, 19.8], [1.74, 3.04, 21.53], [3.44, 4.06, 23.04], [1.85, 5.0, 23.99], [7.05, 8.15, 6.81], [1.76, 7.13, 7.38], [7.05, 6.11, 9.17], [1.76, 7.13, 10.96], [7.05, 8.15, 11.47], [1.76, 7.13, 13.1], [-0.0, 8.15, 13.62], [-0.0, 6.11, 15.42], [-0.0, 8.15, 17.21], [1.76, 7.13, 17.73], [7.05, 8.15, 19.42], [1.77, 7.14, 19.86], [7.03, 6.08, 21.72], [1.74, 7.08, 23.46], [0.03, 8.03, 24.05], [5.29, 5.09, 6.81], [7.05, 4.07, 7.38], [5.29, 3.05, 9.17], [7.05, 4.07, 10.96], [5.29, 5.09, 11.47], [7.05, 4.07, 13.1], [5.29, 5.09, 13.62], [5.29, 3.05, 15.42], [5.29, 5.09, 17.21], [7.05, 4.07, 17.73], [5.29, 5.11, 19.37], [7.05, 4.06, 19.82], [5.32, 3.03, 21.58], [0.07, 4.05, 23.4], [5.14, 4.7, 24.01], [3.52, 8.15, 6.81], [5.29, 7.13, 7.38], [3.52, 6.11, 9.17], [5.29, 7.13, 10.96], [3.52, 8.15, 11.47], [5.29, 7.13, 13.1], [3.53, 8.15, 13.62], [3.53, 6.11, 15.42], [3.53, 8.15, 17.21], [5.29, 7.13, 17.73], [3.53, 8.17, 19.4], [5.29, 7.13, 19.87], [3.55, 6.16, 21.64], [5.37, 6.9, 23.64], [3.52, 8.03, 24.17], [1.76, 11.2, 6.81], [3.52, 10.18, 7.38], [1.76, 9.16, 9.17], [3.52, 10.18, 10.96], [1.76, 11.2, 11.47], [3.53, 10.18, 13.1], [1.76, 11.2, 13.62], [1.76, 9.16, 15.42], [1.76, 11.2, 17.21], [3.53, 10.18, 17.73], [1.75, 11.18, 19.39], [3.52, 10.2, 19.87], [1.74, 9.2, 21.8], [3.5, 10.29, 23.33], [2.3, 11.53, 24.4], [5.29, 11.2, 6.81], [7.05, 10.18, 7.38], [5.29, 9.16, 9.17], [7.05, 10.18, 10.96], [5.29, 11.2, 11.47], [7.05, 10.18, 13.1], [5.29, 11.2, 13.62], [5.29, 9.16, 15.42], [5.29, 11.2, 17.21], [7.05, 10.18, 17.73], [5.3, 11.18, 19.41], [7.05, 10.19, 19.92], [5.29, 9.16, 21.83], [6.76, 10.05, 23.81], [5.09, 11.52, 24.09], [0.45, 12.09, 39.24], [2.22, 1.9, 39.27], [5.52, 1.9, 38.47], [3.86, 1.9, 38.45], [2.64, 0.69, 38.1], [2.64, 3.11, 38.1], [1.39, 1.9, 37.7], [6.78, 1.91, 37.42], [2.89, 1.9, 36.81], [4.84, 12.08, 36.8], [1.4, 12.09, 35.79], [6.45, 1.9, 35.73], [3.28, 1.9, 35.14], [4.95, 1.9, 34.76], [6.19, 3.11, 34.51], [6.19, 0.69, 34.5], [0.38, 1.91, 34.23], [2.05, 1.92, 33.89], [5.93, 1.89, 33.26], [3.94, 12.08, 33.22], [0.41, 12.08, 32.25], [2.4, 1.89, 32.21], [5.58, 1.92, 31.58], [3.9, 1.9, 31.24], [2.66, 0.68, 30.95], [2.66, 3.11, 30.95], [1.42, 1.9, 30.69], [6.8, 1.91, 30.32], [2.91, 1.9, 29.72], [4.93, 12.11, 29.67], [1.3, 12.08, 28.69], [6.41, 1.91, 28.64], [3.26, 1.9, 28.0], [4.93, 1.89, 27.71], [6.17, 3.1, 27.29], [6.16, 0.68, 27.36], [0.32, 1.88, 27.05], [1.96, 1.89, 27.07], [5.78, 1.84, 26.13], [3.95, 12.04, 26.05], [0.45, 3.94, 39.24], [2.22, 5.98, 39.27], [5.52, 5.98, 38.47], [3.86, 5.98, 38.45], [2.64, 4.77, 38.1], [2.64, 7.18, 38.1], [1.39, 5.97, 37.7], [6.78, 5.98, 37.42], [2.89, 5.98, 36.81], [4.84, 3.94, 36.8], [1.4, 3.94, 35.79], [6.45, 5.97, 35.73], [3.28, 5.98, 35.14], [4.95, 5.97, 34.76], [6.19, 7.19, 34.51], [6.19, 4.76, 34.5], [0.38, 5.98, 34.23], [2.05, 5.99, 33.89], [5.93, 5.96, 33.26], [3.94, 3.94, 33.22], [0.41, 3.94, 32.25], [2.4, 5.96, 32.21], [5.58, 6.0, 31.58], [3.9, 5.96, 31.24], [2.67, 4.75, 30.96], [2.67, 7.18, 30.95], [1.42, 5.96, 30.7], [6.81, 5.93, 30.34], [2.92, 5.95, 29.74], [4.92, 3.92, 29.64], [1.31, 3.94, 28.66], [6.42, 5.92, 28.67], [3.26, 5.92, 28.03], [4.93, 5.95, 27.73], [6.16, 7.19, 27.5], [6.16, 4.78, 27.3], [0.32, 6.01, 27.06], [1.97, 6.02, 27.06], [5.8, 6.15, 26.18], [4.07, 3.89, 26.01], [0.45, 8.01, 39.24], [2.22, 10.05, 39.27], [5.52, 10.05, 38.47], [3.86, 10.05, 38.45], [2.64, 8.84, 38.1], [2.64, 11.26, 38.1], [1.39, 10.05, 37.7], [6.78, 10.05, 37.42], [2.89, 10.05, 36.81], [4.84, 8.01, 36.8], [1.4, 8.02, 35.79], [6.45, 10.05, 35.73], [3.28, 10.05, 35.14], [4.95, 10.04, 34.76], [6.19, 11.26, 34.51], [6.19, 8.83, 34.5], [0.38, 10.06, 34.23], [2.05, 10.07, 33.89], [5.93, 10.03, 33.26], [3.94, 8.01, 33.22], [0.41, 8.01, 32.25], [2.4, 10.04, 32.21], [5.58, 10.07, 31.58], [3.9, 10.05, 31.25], [2.67, 8.83, 30.96], [2.66, 11.26, 30.96], [1.43, 10.05, 30.71], [6.81, 10.08, 30.35], [2.93, 10.06, 29.74], [4.96, 8.01, 29.74], [1.3, 7.99, 28.74], [6.42, 10.08, 28.69], [3.27, 10.1, 28.04], [4.94, 10.06, 27.72], [6.17, 11.24, 27.37], [6.17, 8.83, 27.5], [0.34, 10.02, 27.08], [1.97, 10.0, 27.11], [5.85, 9.93, 26.2], [3.93, 8.02, 26.31]], "relaxed_positions_A": [[7.05, 2.04, 6.81], [1.76, 1.02, 7.38], [7.05, 12.22, 9.17], [1.76, 1.02, 10.96], [7.05, 2.04, 11.47], [1.76, 1.02, 13.1], [0.0, 2.04, 13.62], [0.0, 0.0, 15.42], [0.0, 2.04, 17.21], [1.76, 1.02, 17.73], [7.06, 2.02, 19.34], [1.76, 1.0, 19.87], [0.03, 12.19, 21.78], [1.86, 1.08, 23.43], [0.21, 2.14, 23.91], [3.52, 2.04, 6.81], [5.29, 1.02, 7.38], [3.52, 12.22, 9.17], [5.29, 1.02, 10.96], [3.52, 2.04, 11.47], [5.29, 1.02, 13.1], [3.53, 2.04, 13.62], [3.53, 0.0, 15.42], [3.53, 2.04, 17.21], [5.29, 1.02, 17.73], [3.53, 2.03, 19.33], [5.3, 1.01, 19.88], [3.53, 0.05, 21.63], [5.42, 1.26, 23.59], [3.47, 2.25, 24.1], [1.76, 5.09, 6.81], [3.52, 4.07, 7.38], [1.76, 3.05, 9.17], [3.52, 4.07, 10.96], [1.76, 5.09, 11.47], [3.53, 4.07, 13.1], [1.76, 5.09, 13.62], [1.76, 3.05, 15.42], [1.76, 5.09, 17.21], [3.53, 4.07, 17.73], [1.76, 5.12, 19.35], [3.53, 4.07, 19.82], [1.75, 3.05, 21.54], [3.46, 4.07, 23.07], [1.86, 5.02, 23.99], [7.05, 8.15, 6.81], [1.76, 7.13, 7.38], [7.05, 6.11, 9.17], [1.76, 7.13, 10.96], [7.05, 8.15, 11.47], [1.76, 7.13, 13.1], [0.0, 8.15, 13.62], [0.0, 6.11, 15.42], [0.0, 8.15, 17.21], [1.76, 7.13, 17.73], [7.06, 8.15, 19.4], [1.77, 7.15, 19.89], [7.05, 6.07, 21.71], [1.75, 7.09, 23.48], [0.03, 8.02, 24.04], [5.29, 5.09, 6.81], [7.05, 4.07, 7.38], [5.29, 3.05, 9.17], [7.05, 4.07, 10.96], [5.29, 5.09, 11.47], [7.05, 4.07, 13.1], [5.29, 5.09, 13.62], [5.29, 3.05, 15.42], [5.29, 5.09, 17.21], [7.05, 4.07, 17.73], [5.3, 5.11, 19.35], [7.05, 4.07, 19.84], [5.32, 3.03, 21.57], [0.08, 4.05, 23.43], [5.17, 4.71, 23.99], [3.52, 8.15, 6.81], [5.29, 7.13, 7.38], [3.52, 6.11, 9.17], [5.29, 7.13, 10.96], [3.52, 8.15, 11.47], [5.29, 7.13, 13.1], [3.53, 8.15, 13.62], [3.53, 6.11, 15.42], [3.53, 8.15, 17.21], [5.29, 7.13, 17.73], [3.53, 8.17, 19.38], [5.3, 7.14, 19.89], [3.55, 6.16, 21.64], [5.36, 6.9, 23.67], [3.5, 8.05, 24.16], [1.76, 11.2, 6.81], [3.52, 10.18, 7.38], [1.76, 9.16, 9.17], [3.52, 10.18, 10.96], [1.76, 11.2, 11.47], [3.53, 10.18, 13.1], [1.76, 11.2, 13.62], [1.76, 9.16, 15.42], [1.76, 11.2, 17.21], [3.53, 10.18, 17.73], [1.76, 11.18, 19.37], [3.53, 10.2, 19.89], [1.75, 9.2, 21.77], [3.5, 10.27, 23.36], [2.28, 11.51, 24.38], [5.29, 11.2, 6.81], [7.05, 10.18, 7.38], [5.29, 9.16, 9.17], [7.05, 10.18, 10.96], [5.29, 11.2, 11.47], [7.05, 10.18, 13.1], [5.29, 11.2, 13.62], [5.29, 9.16, 15.42], [5.29, 11.2, 17.21], [7.05, 10.18, 17.73], [5.3, 11.18, 19.38], [7.06, 10.19, 19.95], [5.3, 9.17, 21.81], [6.72, 10.04, 23.89], [5.08, 11.51, 24.07], [0.43, 12.07, 39.25], [2.2, 1.88, 39.28], [5.49, 1.88, 38.48], [3.83, 1.88, 38.45], [2.62, 0.68, 38.11], [2.62, 3.09, 38.11], [1.37, 1.88, 37.71], [6.75, 1.89, 37.43], [2.87, 1.88, 36.82], [4.81, 12.07, 36.81], [1.38, 12.07, 35.8], [6.42, 1.88, 35.74], [3.26, 1.88, 35.14], [4.93, 1.88, 34.77], [6.16, 3.1, 34.52], [6.17, 0.67, 34.51], [0.35, 1.89, 34.24], [2.03, 1.9, 33.9], [5.9, 1.87, 33.27], [3.91, 12.06, 33.23], [0.39, 12.06, 32.26], [2.38, 1.87, 32.22], [5.55, 1.9, 31.59], [3.88, 1.89, 31.25], [2.63, 0.67, 30.96], [2.63, 3.09, 30.96], [1.39, 1.88, 30.7], [6.78, 1.89, 30.32], [2.91, 1.88, 29.73], [4.88, 12.09, 29.69], [1.28, 12.09, 28.7], [6.4, 1.89, 28.63], [3.27, 1.88, 28.04], [4.92, 1.87, 27.7], [6.15, 3.09, 27.27], [6.15, 0.66, 27.36], [0.31, 1.87, 27.05], [1.94, 1.89, 27.1], [5.77, 1.81, 26.14], [3.94, 12.03, 26.08], [0.43, 3.92, 39.25], [2.2, 5.96, 39.28], [5.49, 5.96, 38.48], [3.83, 5.96, 38.45], [2.62, 4.75, 38.11], [2.62, 7.17, 38.11], [1.37, 5.96, 37.71], [6.75, 5.96, 37.43], [2.87, 5.96, 36.82], [4.81, 3.92, 36.81], [1.38, 3.93, 35.8], [6.42, 5.96, 35.74], [3.26, 5.96, 35.14], [4.93, 5.95, 34.77], [6.16, 7.17, 34.52], [6.17, 4.74, 34.51], [0.35, 5.96, 34.24], [2.03, 5.97, 33.9], [5.9, 5.94, 33.27], [3.91, 3.92, 33.23], [0.39, 3.92, 32.26], [2.38, 5.94, 32.22], [5.55, 5.98, 31.59], [3.88, 5.95, 31.25], [2.64, 4.73, 30.97], [2.64, 7.16, 30.96], [1.39, 5.94, 30.71], [6.78, 5.92, 30.34], [2.91, 5.93, 29.74], [4.87, 3.9, 29.66], [1.29, 3.94, 28.65], [6.39, 5.92, 28.65], [3.24, 5.92, 28.05], [4.9, 5.94, 27.7], [6.13, 7.18, 27.49], [6.12, 4.77, 27.28], [0.29, 6.0, 27.04], [1.93, 6.01, 27.08], [5.76, 6.14, 26.17], [4.01, 3.82, 26.04], [0.43, 8.0, 39.25], [2.2, 10.03, 39.28], [5.49, 10.03, 38.48], [3.83, 10.03, 38.45], [2.62, 8.82, 38.11], [2.62, 11.24, 38.11], [1.37, 10.03, 37.71], [6.75, 10.03, 37.43], [2.87, 10.03, 36.82], [4.81, 7.99, 36.81], [1.38, 8.0, 35.8], [6.42, 10.03, 35.74], [3.26, 10.03, 35.14], [4.93, 10.03, 34.77], [6.16, 11.24, 34.52], [6.17, 8.81, 34.51], [0.35, 10.04, 34.24], [2.03, 10.05, 33.9], [5.9, 10.02, 33.27], [3.91, 7.99, 33.23], [0.39, 7.99, 32.26], [2.38, 10.02, 32.22], [5.55, 10.05, 31.59], [3.88, 10.03, 31.26], [2.64, 8.81, 30.96], [2.63, 11.24, 30.97], [1.4, 10.03, 30.71], [6.78, 10.05, 30.35], [2.92, 10.04, 29.74], [4.9, 7.99, 29.75], [1.27, 7.96, 28.74], [6.42, 10.05, 28.67], [3.28, 10.06, 28.07], [4.93, 10.05, 27.69], [6.15, 11.23, 27.38], [6.14, 8.81, 27.5], [0.32, 10.0, 27.09], [1.95, 10.0, 27.16], [5.85, 9.92, 26.19], [3.91, 8.0, 26.32]], "largest_force_eV_per_A": 0.059}, "run_times": ["structure search with the learned potential PET-MAD and D3 (240 atoms): 381 s on 16 vCPUs (AMD EPYC).", "r²SCAN+rVV10 potentials and edges of a bulk crystal in our DFT code (10 atoms): 7 s on 16 vCPUs (Intel Xeon).", "HSE06 band edges of a bulk crystal in our DFT code (10 atoms): 10 s on 16 vCPUs (AMD EPYC).", "r²SCAN+rVV10 relaxation of a slab in our DFT code, 3 runs (120 to 240 atoms): 24 to 1,469 s each on 16 vCPUs (AMD EPYC, Intel Xeon).", "r²SCAN+rVV10 single point of a slab in our DFT code (240 atoms): 451 s on 60 vCPUs (Intel Xeon).", "r²SCAN+rVV10 single point of a slab in our DFT code, 2 runs (120 atoms): 152 to 279 s each on 16 vCPUs (Intel Xeon)."]}